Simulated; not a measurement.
{"material": "amorphous Sb₁₈As₁₁Ge₁₀Se₆₁", "family": "chalcogenide glasses", "design": {"Ge": 10, "As": 11, "Sb": 18, "Si": 0, "Ga": 0, "chalcogens": {"Se": 100}}, "nominal_atomic_percent": {"Sb": 18, "As": 11, "Ge": 10, "Se": 61.0}, "method": "One small cell of this glass, which a learned potential quenched from the melt. r²SCAN-D3 in the DFT code relaxed the atoms without spin, in a cell whose volume the potential had set, and HSE06 was run on the result. A gap lies between a cell's highest filled and lowest empty levels at Γ. The gap without tail states leaves about four orbitals per hundred atoms out of each band. The formation energy is from the elements' crystals, with no correction. The quench is many orders of magnitude faster than any real melt's, and the glass has no hydrogen or pores, so a deposited film may be denser or lighter. This composition may crystallise or unmix when it is really melted. In tests r²SCAN-D3 lowered the potential's resting cells by 20 to 75 meV/atom, so the potential's structures are approximate.", "check_against_measurements": "None of these values has been checked against measurements.", "atoms_in_the_cell": {"As": 9, "Ge": 8, "Sb": 15, "Se": 50}, "shows_crystalline_order": false, "formation_energy_ev_per_atom": -0.158, "r2scan_gap_ev": 0.915, "r2scan_gap_without_tail_states_ev": 1.716, "hse06_gap_ev": 1.231, "hse06_gap_without_tail_states_ev": 2.187, "relaxation": {"converged": true, "steps": 28, "energy_change_ev": -2.728, "largest_force_left_ev_per_angstrom": 0.05}, "structure_from_the_learned_potential": {"cubic_cell_side_angstrom": 13.651, "positions_angstrom": {"As": [[4.28, 11.861, 9.868], [6.458, 1.003, 8.052], [9.019, 7.086, 6.03], [5.626, 11.928, 2.455], [11.914, 7.4, 7.607], [5.516, 6.684, 6.051], [1.861, 12.415, 1.568], [4.06, 3.273, 6.297], [12.644, 10.801, 11.344]], "Ge": [[1.957, 9.09, 11.711], [10.336, 12.409, 9.248], [13.011, 1.816, 1.011], [10.537, 1.308, 2.765], [12.256, 3.674, 11.561], [9.323, 2.456, 9.76], [11.157, 6.503, 3.134], [5.718, 4.52, 12.239]], "Sb": [[13.241, 8.658, 0.891], [6.75, 9.952, 6.059], [13.642, 10.703, 7.731], [1.526, 6.14, 5.735], [5.185, 1.666, 0.776], [2.766, 3.649, 2.866], [9.577, 0.589, 6.152], [2.971, 10.176, 4.953], [5.421, 7.896, 12.296], [6.7, 11.972, 12.43], [2.417, 5.425, 12.073], [9.872, 4.86, 1.397], [8.838, 8.307, 0.909], [0.749, 2.852, 9.107], [13.434, 12.118, 3.368]], "Se": [[12.788, 1.957, 3.391], [5.094, 13.649, 11.295], [4.065, 1.439, 7.865], [13.423, 6.365, 2.586], [1.405, 0.793, 0.335], [3.21, 6.062, 3.757], [1.161, 12.093, 5.689], [2.229, 8.456, 6.795], [9.836, 12.966, 3.854], [13.376, 8.473, 11.133], [9.393, 0.314, 10.819], [2.251, 11.389, 11.184], [7.655, 6.162, 1.742], [12.412, 12.978, 8.247], [6.969, 6.185, 11.118], [0.198, 9.572, 3.312], [6.088, 10.3, 10.452], [12.256, 11.072, 0.039], [4.909, 10.93, 0.379], [2.067, 2.569, 5.135], [13.067, 4.057, 0.14], [7.148, 1.479, 5.786], [12.89, 1.539, 10.807], [6.157, 8.158, 7.858], [5.301, 3.1, 2.942], [10.899, 0.875, 0.455], [10.263, 8.736, 3.034], [8.997, 3.004, 3.254], [9.682, 7.064, 8.369], [5.815, 8.319, 4.258], [3.6, 13.24, 3.028], [3.907, 3.621, 10.98], [4.704, 11.455, 6.459], [2.168, 8.745, 0.384], [8.803, 12.116, 7.474], [7.089, 3.068, 9.175], [10.628, 3.095, 7.807], [7.059, 0.025, 1.592], [4.411, 5.773, 0.236], [13.47, 5.127, 10.069], [12.93, 2.824, 6.967], [7.48, 5.257, 5.788], [10.431, 10.356, 10.435], [2.973, 5.001, 7.636], [11.726, 9.494, 6.451], [9.925, 4.07, 11.436], [11.101, 5.889, 5.491], [7.127, 2.884, 13.139], [10.59, 6.974, 13.262], [3.384, 7.472, 10.549]]}}, "structure_relaxed_by_dft": {"cubic_cell_side_angstrom": 13.651, "positions_angstrom": {"As": [[4.351, 11.959, 9.789], [6.613, 0.876, 8.214], [8.641, 7.382, 6.3], [5.249, 11.792, 2.395], [11.787, 7.21, 7.307], [5.315, 7.15, 5.927], [1.835, 12.46, 0.667], [4.233, 3.302, 6.522], [12.625, 10.892, 11.51]], "Ge": [[2.038, 9.365, 11.876], [10.402, 12.225, 9.142], [13.075, 2.029, 0.925], [10.659, 1.423, 2.896], [12.405, 3.72, 11.475], [9.688, 2.361, 9.714], [11.1, 6.498, 3.26], [5.568, 4.459, 12.433]], "Sb": [[13.284, 8.376, 1.141], [6.581, 10.476, 5.353], [13.55, 10.526, 7.67], [1.557, 6.082, 5.924], [5.057, 1.607, 0.894], [2.749, 3.583, 3.116], [9.469, 0.345, 6.118], [2.645, 10.193, 4.837], [5.796, 8.009, 12.371], [7.005, 11.745, 12.63], [2.452, 5.769, 12.376], [9.9, 4.819, 1.487], [8.609, 8.147, 1.087], [0.884, 2.929, 8.971], [13.085, 12.154, 1.956]], "Se": [[12.978, 2.166, 3.272], [5.508, 13.421, 11.309], [4.307, 1.559, 8.194], [13.48, 6.474, 3.014], [1.405, 1.087, 13.631], [3.258, 6.014, 3.957], [0.977, 11.961, 5.82], [2.256, 8.431, 6.834], [10.128, 12.934, 3.806], [13.457, 8.62, 11.253], [9.591, 0.179, 10.701], [2.294, 11.617, 10.728], [7.625, 5.937, 1.988], [12.407, 12.894, 8.143], [6.887, 5.978, 11.174], [13.548, 9.959, 3.183], [6.94, 9.766, 10.897], [11.655, 10.953, 0.093], [4.924, 10.776, 0.251], [2.273, 2.431, 5.41], [13.196, 4.253, 0.024], [6.948, 0.925, 5.806], [12.948, 1.611, 10.636], [6.623, 8.733, 7.37], [5.252, 3.041, 3.053], [10.921, 1.105, 0.52], [10.152, 8.69, 3.142], [9.14, 2.994, 3.608], [9.655, 7.081, 8.459], [5.642, 8.519, 3.903], [3.032, 12.837, 2.756], [3.633, 3.725, 11.245], [4.425, 11.633, 6.107], [2.208, 8.652, 0.584], [8.837, 11.784, 7.417], [7.495, 3.019, 9.001], [10.719, 3.257, 7.721], [6.774, 13.579, 1.865], [4.392, 5.664, 0.489], [0.009, 5.157, 10.015], [12.877, 2.707, 6.964], [7.124, 5.544, 5.989], [10.563, 10.255, 10.455], [3.143, 5.068, 7.813], [11.695, 9.34, 6.23], [10.055, 3.981, 11.438], [10.773, 5.771, 5.553], [6.984, 2.755, 13.222], [10.391, 6.974, 13.374], [3.559, 7.706, 10.786]]}}, "run_times": ["a learned potential's quench at 0.5 K/ps in LAMMPS, 4 melts to a run, 4 runs (400 atoms): 6,147 to 6,396 s each on 4 vCPUs (AMD EPYC).", "a learned potential's quench of 6 small cells in LAMMPS (82 atoms): 370 s on 4 vCPUs (AMD EPYC).", "r²SCAN-D3 relaxation, 6 runs (78 to 82 atoms): 154 to 509 s each on 16 vCPUs (Intel Xeon).", "r²SCAN-D3 single point, 6 runs (78 to 82 atoms): 17 to 25 s each on 16 vCPUs (Intel Xeon).", "HSE06 single point, 6 runs (78 to 82 atoms): 56 to 78 s each on 16 vCPUs (Intel Xeon)."]}